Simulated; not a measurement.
{"formula": "Y3Au2In9", "space_group": "Immm", "property": "Bader charges", "method": {"name": "r²SCAN, with Bader's analysis of the density", "program": "our DFT code", "known_error": "In our tests on over 100 crystals, our DFT code's and VASP's mean charges of an element differed by 0.01 e in the median, and by about 0.3 e at most, in perchlorates, where our DFT code's match a calculation with all the electrons."}, "notes": ["Sites are numbered by element in the order of the structure's list, and are given only where an element's atoms differ by 0.05 e or more.", "A Bader charge is not an oxidation state: in a salt it's usually smaller, and in an alloy it also counts how the atoms share the space.", "Our own script averages the atoms' charges, and gives any maximum of the density on a bond between two like atoms of a non-metal or metalloid to those atoms.", "Electrons between the atoms, as in an electride, count as an atom's unless the density has a maximum there.", "The values leave out spin–orbit coupling."], "structure": {"cell": {"a": 4.521, "b": 11.507, "c": 12.956}, "sites": [["Y", "2a", 0, 0, 0], ["Y", "4i", 0, 0, 0.3193], ["Au", "4h", 0, 0.1883, 0.5], ["In", "2d", 0.5, 0, 0.5], ["In", "8l", 0, 0.284, 0.1367], ["In", "8l", 0, 0.3771, 0.3488]], "relaxed_in": "r²SCAN", "starting_structure": "a guess, made by putting other elements into a known structure and scaling its cell"}, "values": {"mean_charges_e": {"Y": 1.57, "Au": -1.16, "In": -0.27}, "charges_of_unlike_sites_e": {"Y1": 1.5, "Y2": 1.61, "In1": -0.24, "In2": -0.02, "In3": -0.52}, "mean_basin_volumes_Å3": {"Y": 18.5, "Au": 25.7, "In": 25.6}}, "ground_state": {"method": "r²SCAN", "program": "our DFT code", "energy_above_hull_meV_per_atom": 100, "magnetic_order": "none"}, "run_times": {"this_property": ["Our DFT code, r²SCAN single point with Bader charges (14 atoms, 288 k-points): 11 s on 16 vCPUs (AMD EPYC)."]}}